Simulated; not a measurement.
{"material": "Pm-3m ScAl₃(100) on P-4m2 InGaSb₂(001) [zincblende (100)]", "family": "metals on semiconductors and insulators", "design": {"substrate": "InGaSb2", "film": "ScAl3", "fit": 1}, "method": "One abrupt interface between two stoichiometric slabs in vacuum, at 0 K, with the film strained to the substrate. Indices are on the axes of each space group's standard setting. Each crystal was relaxed beforehand in r²SCAN+rVV10 in VASP. The learned potential PET-MAD ranked its faces and endings, and with D3 chose the arrangement, and but for magnetic metals and some other magnets set the film's thinning and inner displacements and each slab's far face, which DFT holds as they are. r²SCAN+rVV10 in our DFT code (PAW, 480 eV, dipole correction) relaxed up to 6 Å on each side of the interface, and the same atoms of each slab alone, for up to three pairs of endings. The values are those of the pair with the highest work of separation less the cost of its two cuts, which is the potential's less what the bare slabs gain in DFT. Band edges are those of the unstrained bulk crystals in HSE06, plus any spin–orbit shift from r²SCAN in VASP, lined up by the atoms' potentials in each slab's middle, and followed to the interface along any field there.", "check_against_measurements": {"summary": "The barriers were compared with published measurements on 249 pairs, whatever face was measured and with a pair's two barriers related by its measured gap, and were 0.45 eV off for electrons and 0.53 for holes (root mean square), with the largest misses on wide gaps. Their differences between two substrates under one metal beat predicting none, though for electrons only narrowly without the gaps of over 5 eV, but those between two metals on one substrate didn't: they were 0.44 eV off against 0.38, though 70% of those measured at 0.2 eV or more had the right sign. The works were compared with those of 62 pairs, mostly from liquid drops on ceramics or glass and then raised by 28% (the median by which the solid metals' calculated surface energies exceed their liquids' measured surface tensions), and were 0.76 J/m² too high on average, most of all on nitrides, SiC and diamond, and their differences were worse than predicting none (1.04 against 0.54 J/m²). The dipole is unchecked. Where two metals' barriers were calculated to differ by 0.65 eV or more, the measured difference was typically a third of that, so a ranking of metals is the calculation's, and may not hold in real contacts. The 25 electron barriers that were calculated at 0.6 eV or less, with 1.5 eV or more for holes, were 0.5 eV too low on average. About a fifth of the library was added after this comparison: most of its magnets, ordered alloys and semimetals, every crystal of over 24 atoms, and those with Pr, Nd or a noble gas. Eleven electron barriers with those metals, seven of them Cr's, were then 0.77 eV off, or 0.43 without Cr on BN, which was 2.2 eV too low. Three more were stopped unfinished.", "properties": {"electron barrier": {"bar": "missed, with an error in a change of substrate of 0.63 eV, against a bar of 0.40 and 1.31 for predicting no change", "least_change_taken_as_resolved": "0.65 eV"}, "hole barrier": {"bar": "missed, with an error in a change of substrate of 0.80 eV, against a bar of 0.40 and 1.71 for predicting no change", "least_change_taken_as_resolved": "0.8 eV"}}, "failed": {"a barrier's change between two metals on one substrate": "an error of 0.44 eV, against a bar of 0.40 and 0.38 for predicting no change", "work of separation": "an error in a change of 1.04 J/m², against a bar of 0.45 and 0.54 for predicting no change"}}, "warnings": ["Under this face, InGaSb₂'s ordered cell has planes with unlike shares of In and Ga, where a random alloy's are alike. So its bare levels and the values belong to this ordering and ending, and needn't be the alloy's.", "InGaSb₂ is a small ordered cell, which stands for a crystal whose mixed atoms are usually disordered. Its gap and band edges may differ from a random one's by a few tenths of an eV.", "Nothing tests how far the two crystals would react in time, or whether this interface could be grown. Other faces, endings or oxygen contents can give very different values."], "caution": "Some of these results are doubtful; see the notes after them.", "substrate": {"formula": "InGaSb2", "space_group": "P-4m2", "lattice_lengths_A": [4.445, 4.445, 6.388], "face": "(001)", "cells_in_the_ending": 2, "outer_planes_before_relaxing": "Ga, Sb₂ at 1.5 Å", "on_the_relaxed_bare_face": "each element's outermost atom lies at a depth of 0.0 Å for Sb, 0.0 Å for Ga and 1.8 Å for In", "hse06_gap_eV": 0.11, "r2scan_rvv10_gap_without_spin_orbit_coupling_eV": 0.06, "spin_orbit_coupling_included": true, "bare_ionisation_energy_eV": 4.36, "bare_electron_affinity_eV": 4.25}, "film": {"formula": "ScAl3", "space_group": "Pm-3m", "lattice_lengths_A": [4.079, 4.079, 4.079], "face": "(100)", "cells_in_the_ending": 1, "outer_planes_before_relaxing": "ScAl, Al₂ at 2.0 Å", "on_the_relaxed_bare_face": "each element's outermost atom lies at a depth of 0.0 Å for Sc and 0.1 Å for Al", "note": "The lattice lengths are the unstrained crystal's, and the bare levels the strained film's.", "bare_work_function_eV": 3.67}, "fit": "5 cells of ScAl₃(100) on 4 of InGaSb₂(001), with [02-1] along [010], in 79.0 Å² and 124 atoms; the film is strained by −2.5% and −2.5% in the plane and +1.7% along its normal", "values": {"electron_barrier_eV": -0.06, "hole_barrier_eV": 0.17, "work_of_separation_J_per_m2": 1.27, "shortest_distance_across_A": 2.67, "interface_dipole_eV": -0.52}, "standard_errors": {"work_of_separation_J_per_m2": 0.08, "electron_barrier_eV": 0.22, "hole_barrier_eV": 0.22, "interface_dipole_eV": 0.39, "shortest_distance_across_A": 0.06}, "definitions": {"electron_barrier_eV": "The substrate's conduction edge less the Fermi level.", "hole_barrier_eV": "The Fermi level less the substrate's valence edge.", "work_of_separation_J_per_m2": "The energy to part the interface into two relaxed slabs, with the film still strained.", "shortest_distance_across_A": "The shortest distance between an atom of the substrate and one of the film.", "interface_dipole_eV": "How far joining raises the film's levels against the substrate's, from where a common vacuum level puts them.", "standard_errors": "Rough allowances for tied endings, a field in a slab, charge in r²SCAN's bands or a semimetal's gap on the k-mesh. They aren't statistical, and leave out the method's own error."}, "search": ["the learned potential PET-MAD, with D3's dispersion, relaxed 32 placings of 4 pairs of endings, and has a work of separation of 1.31 J/m² for this one", "InGaSb₂(001) is made neutral by a partly filled outer plane, and ends, before relaxing and in 2 cells of its face, in Ga, Sb₂ at 1.5 Å", "ScAl₃ ends, before relaxing and in one cell of its face, in ScAl, Al₂ at 2.0 Å", "InGaSb₂'s indices are on its ordered cell's axes, and its (001) is the (100) face of its parent zincblende"], "other_endings": ["in the same DFT with InGaSb₂ ending in In, Sb₂ at 1.7 Å, which ranks 0.02 J/m² behind: electron barrier 0.14 eV, hole barrier −0.03 eV, dipole −0.53 eV and work of separation 1.28 J/m², with a bare ionisation energy of 4.17 eV for InGaSb₂ and Al–In nearest across (its joined cell's furthest atom, of Sb, moved 2.26 Å; less sure, for charge in r²SCAN's own bands, a negative barrier, a rearranged joined cell and a rearranged bare slab)", "in the same DFT with ScAl₃ ending in Al₂, ScAl at 2.0 Å, which ranks 0.19 J/m² behind: electron barrier −0.05 eV, hole barrier 0.17 eV, dipole +0.15 eV and work of separation 1.11 J/m², with a bare work function of 4.34 eV for ScAl₃ and Al–Ga nearest across (its joined cell's furthest atom, of Ga, moved 1.58 Å; less sure, for charge in r²SCAN's own bands, a negative barrier, a rearranged joined cell and a rearranged bare slab)", "another pair of endings ties with the first, in this ranking or in the potential's alone, so its values could have come first"], "bonding": "shortest distance across 2.67 Å (Al–Ga, the film's atom first); contacts within 1.17 times their covalent radii and 0.7 Å of both atoms' shortest: Al–Ga 2.5 per nm² at 2.67–2.78 Å, Sc–Ga 5.1 per nm² at 2.72–2.97 Å, Al–Sb 1.3 per nm² at 2.85 Å, Sc–Sb 7.6 per nm² at 2.90–3.22 Å", "structure": {"cell_A": [[0.0, 8.889, 0.0], [-8.889, 0.0, 0.0], [0.0, 0.0, 50.4]], "symbols": "Ga Sb Sb In In Sb Sb Ga Ga Sb Sb In In Sb Sb Ga Ga Sb Sb In In Sb Sb Ga Ga Sb Sb In In Sb Sb Ga Ga Sb Sb In In Sb Sb Ga Ga Sb Sb In In Sb Sb Ga Ga Sb Sb In In Sb Sb Ga Ga Sb Sb In In Sb Sb Ga Al Al Sc Al Al Al Sc Al Al Al Sc Al Al Al Sc Al Al Al Sc Al Al Al Sc Al Al Al Sc Al Al Al Sc Al Al Al Sc Al Al Al Sc Al Al Al Sc Al Al Al Sc Al Al Al Sc Al Al Al Sc Al Al Al Sc Al", "substrate_atoms": 64, "positions_from_the_learned_potential_A": [[-2.22, 6.67, 7.34], [-6.67, 4.73, 7.35], [-2.22, 4.17, 7.35], [-8.89, 0.0, 9.13], [-0.0, 4.45, 9.14], [-0.0, 6.67, 10.87], [-8.88, 2.23, 10.87], [-2.22, 6.67, 12.34], [-2.22, 2.22, 12.34], [-6.67, 4.44, 13.82], [-2.22, 4.44, 13.82], [0.0, 0.0, 15.53], [0.0, 4.44, 15.53], [0.0, 6.67, 17.24], [0.0, 2.22, 17.24], [-2.22, 6.67, 18.72], [-2.22, 2.22, 18.72], [-6.67, 4.44, 20.21], [-2.22, 4.44, 20.21], [0.0, 0.0, 21.92], [0.0, 4.44, 21.92], [0.0, 6.67, 23.63], [0.0, 2.22, 23.63], [-2.22, 6.67, 25.11], [-2.22, 2.22, 25.11], [-6.77, 4.45, 26.59], [-2.3, 4.4, 26.58], [-8.75, 8.83, 28.27], [-0.11, 4.39, 28.33], [-0.44, 6.65, 30.04], [-8.64, 2.15, 30.12], [-2.39, 1.25, 30.63], [-6.67, 2.22, 7.34], [-2.22, 0.28, 7.35], [-6.66, 8.61, 7.35], [-4.44, 4.45, 9.13], [-4.44, 0.0, 9.14], [-4.45, 2.23, 10.87], [-4.44, 6.67, 10.87], [-6.67, 2.22, 12.34], [-6.67, 6.67, 12.34], [-2.22, 0.0, 13.82], [-6.67, 0.0, 13.82], [-4.44, 4.44, 15.53], [-4.44, 0.0, 15.53], [-4.44, 2.22, 17.24], [-4.44, 6.67, 17.24], [-6.67, 2.22, 18.72], [-6.67, 6.67, 18.72], [-2.22, 0.0, 20.21], [-6.67, 0.0, 20.21], [-4.44, 4.44, 21.92], [-4.44, 0.0, 21.92], [-4.44, 2.22, 23.63], [-4.44, 6.67, 23.63], [-6.67, 2.22, 25.11], [-6.67, 6.67, 25.11], [-2.13, 0.02, 26.59], [-6.52, 0.01, 26.6], [-4.54, 4.47, 28.25], [-4.29, 0.17, 28.36], [-4.81, 2.41, 30.2], [-4.23, 6.72, 29.9], [-6.75, 6.35, 30.74], [-6.68, 5.92, 43.06], [-7.57, 3.25, 43.06], [-8.46, 5.02, 40.91], [-5.79, 4.13, 40.97], [-6.68, 5.91, 38.86], [-7.57, 3.25, 38.86], [-8.46, 5.02, 36.79], [-5.8, 4.13, 36.8], [-6.7, 5.92, 34.73], [-7.58, 3.26, 34.64], [-8.5, 5.06, 32.54], [-5.85, 4.2, 32.66], [-3.12, 7.69, 43.06], [-4.01, 5.03, 43.06], [-4.9, 6.8, 40.91], [-2.24, 5.91, 40.97], [-3.12, 7.69, 38.86], [-4.01, 5.02, 38.86], [-4.9, 6.8, 36.8], [-2.23, 5.91, 36.81], [-3.1, 7.7, 34.72], [-4.04, 5.01, 34.73], [-4.88, 6.81, 32.69], [-2.26, 5.88, 32.8], [-4.9, 2.36, 43.06], [-5.79, 8.58, 43.06], [-6.68, 1.47, 40.91], [-4.01, 0.58, 40.97], [-4.9, 2.36, 38.86], [-5.79, 8.58, 38.86], [-6.69, 1.48, 36.78], [-4.01, 0.58, 36.8], [-4.93, 2.35, 34.66], [-5.79, 8.61, 34.72], [-6.68, 1.51, 32.44], [-3.97, 0.57, 32.75], [-1.35, 4.14, 43.06], [-2.24, 1.47, 43.06], [-3.12, 3.25, 40.91], [-0.46, 2.36, 40.97], [-1.34, 4.14, 38.86], [-2.23, 1.47, 38.86], [-3.13, 3.24, 36.78], [-0.46, 2.36, 36.78], [-1.35, 4.13, 34.71], [-2.24, 1.45, 34.7], [-3.19, 3.29, 32.63], [-0.53, 2.36, 32.78], [-8.46, 0.58, 43.06], [-0.46, 6.8, 43.06], [-1.35, 8.58, 40.91], [-7.57, 7.69, 40.97], [-8.46, 0.58, 38.86], [-0.46, 6.8, 38.86], [-1.33, 8.58, 36.79], [-7.56, 7.69, 36.79], [-8.46, 0.61, 34.66], [-0.45, 6.8, 34.69], [-1.32, 8.5, 32.51], [-7.5, 7.73, 32.85]], "relaxed_positions_A": [[-2.22, 6.67, 7.34], [-6.67, 4.73, 7.35], [-2.22, 4.17, 7.35], [-8.89, 0.0, 9.13], [0.0, 4.45, 9.14], [-0.0, 6.67, 10.87], [-8.88, 2.23, 10.87], [-2.22, 6.67, 12.34], [-2.22, 2.22, 12.34], [-6.67, 4.44, 13.82], [-2.22, 4.44, 13.82], [0.0, 0.0, 15.53], [0.0, 4.44, 15.53], [0.0, 6.67, 17.24], [0.0, 2.22, 17.24], [-2.22, 6.67, 18.72], [-2.22, 2.22, 18.72], [-6.67, 4.44, 20.21], [-2.22, 4.44, 20.21], [0.0, 0.0, 21.92], [0.0, 4.44, 21.92], [0.0, 6.67, 23.63], [0.0, 2.22, 23.63], [-2.22, 6.67, 25.11], [-2.22, 2.22, 25.11], [-6.81, 4.45, 26.6], [-2.31, 4.41, 26.6], [-8.66, 8.82, 28.22], [-0.15, 4.38, 28.37], [-0.45, 6.69, 30.02], [-8.65, 2.09, 30.09], [-2.4, 1.28, 30.62], [-6.67, 2.22, 7.34], [-2.22, 0.28, 7.35], [-6.66, 8.61, 7.35], [-4.44, 4.45, 9.13], [-4.44, 0.0, 9.14], [-4.45, 2.23, 10.87], [-4.44, 6.67, 10.87], [-6.67, 2.22, 12.34], [-6.67, 6.67, 12.34], [-2.22, 0.0, 13.82], [-6.67, 0.0, 13.82], [-4.44, 4.44, 15.53], [-4.44, 0.0, 15.53], [-4.44, 2.22, 17.24], [-4.44, 6.67, 17.24], [-6.67, 2.22, 18.72], [-6.67, 6.67, 18.72], [-2.22, 0.0, 20.21], [-6.67, 0.0, 20.21], [-4.44, 4.44, 21.92], [-4.44, 0.0, 21.92], [-4.44, 2.22, 23.63], [-4.44, 6.67, 23.63], [-6.67, 2.22, 25.11], [-6.67, 6.67, 25.11], [-2.09, 0.02, 26.6], [-6.43, 0.01, 26.59], [-4.58, 4.49, 28.26], [-4.23, 0.21, 28.42], [-4.83, 2.47, 30.23], [-4.22, 6.73, 29.91], [-6.74, 6.33, 30.73], [-6.71, 5.92, 43.09], [-7.6, 3.25, 43.1], [-8.49, 5.03, 40.94], [-5.82, 4.14, 41.01], [-6.71, 5.92, 38.89], [-7.6, 3.25, 38.89], [-8.49, 5.03, 36.83], [-5.82, 4.14, 36.82], [-6.71, 5.91, 34.76], [-7.6, 3.27, 34.68], [-8.52, 5.07, 32.54], [-5.85, 4.21, 32.7], [-3.15, 7.7, 43.09], [-4.04, 5.03, 43.1], [-4.93, 6.81, 40.94], [-2.26, 5.92, 41.01], [-3.15, 7.7, 38.89], [-4.04, 5.03, 38.89], [-4.92, 6.81, 36.83], [-2.26, 5.91, 36.83], [-3.12, 7.71, 34.73], [-4.06, 5.01, 34.75], [-4.91, 6.82, 32.73], [-2.29, 5.88, 32.81], [-4.93, 2.37, 43.09], [-5.82, 8.59, 43.1], [-6.71, 1.47, 40.94], [-4.04, 0.58, 41.01], [-4.93, 2.36, 38.89], [-5.82, 8.58, 38.89], [-6.71, 1.48, 36.82], [-4.03, 0.59, 36.82], [-4.95, 2.36, 34.7], [-5.81, 8.61, 34.75], [-6.7, 1.51, 32.43], [-3.99, 0.56, 32.78], [-1.37, 4.14, 43.09], [-2.26, 1.48, 43.1], [-3.15, 3.25, 40.94], [-0.48, 2.36, 41.01], [-1.37, 4.14, 38.89], [-2.26, 1.47, 38.89], [-3.16, 3.25, 36.83], [-0.49, 2.37, 36.79], [-1.38, 4.15, 34.74], [-2.27, 1.46, 34.74], [-3.2, 3.26, 32.67], [-0.57, 2.38, 32.8], [-8.48, 0.59, 43.09], [-0.48, 6.81, 43.1], [-1.37, 8.59, 40.94], [-7.6, 7.7, 41.01], [-8.48, 0.59, 38.89], [-0.48, 6.81, 38.89], [-1.36, 8.59, 36.82], [-7.59, 7.7, 36.82], [-8.48, 0.61, 34.69], [-0.48, 6.81, 34.71], [-1.33, 8.52, 32.51], [-7.53, 7.72, 32.87]], "largest_force_eV_per_A": 0.032}, "notes_on_the_results": {"known_limit": "Against measurements of liquid metals on crystals with a gap, this method's works of separation did worse than predicting no change. They are those of ideal, clean faces, and can be many times the measured ones, above all on diamond, SiC and nitrides. ", "warnings": ["InGaSb₂'s bare levels, and so the dipole, are those of its partly filled plane, and may be far from a real surface's. So may the line-up, where the crystals hardly bond.", "r²SCAN inverts InGaSb₂'s bands, at least with spin–orbit coupling, so its shifts are those of its p and s levels at Γ, which were told apart once beforehand. Its edges are less sure for that.", "The Fermi level has reached r²SCAN's own conduction band, whose carriers hold it back, so the barriers are less sure. The edges are read just behind the relaxed atoms.", "A negative barrier's size isn't reliable, since the edges were corrected after the charge had settled, and the k-mesh misses the band's extremum. It means that there is little or no barrier, and that the other is about the gap.", "The joined cell has rearranged, moving an atom of Ga in InGaSb₂ by 1.3 Å, and another search could end elsewhere.", "Alone, the slab of InGaSb₂ has rearranged, moving an atom of Ga by 1.4 Å. Its bare levels are that slab's, and the work is measured against it."]}, "run_times": ["structure search with the learned potential PET-MAD and D3 (124 atoms): 279 s on 16 vCPUs (AMD EPYC).", "r²SCAN+rVV10 potentials and edges of a bulk crystal in our DFT code (4 atoms): 4 s on 16 vCPUs (AMD EPYC).", "HSE06 band edges of a bulk crystal in our DFT code (4 atoms): 6 s on 16 vCPUs (AMD EPYC).", "r²SCAN+rVV10 relaxation of a slab in our DFT code, 7 runs (60 to 124 atoms): 45 to 326 s each on 16 vCPUs (AMD EPYC).", "r²SCAN+rVV10 single point of a slab in our DFT code, 7 runs (60 to 124 atoms): 25 to 318 s each on 16 vCPUs (AMD EPYC, Intel Xeon)."]}